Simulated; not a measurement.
{"series": "Ordered monolayers: R = octyl; bare NiAl(110); 4.33 molecules per nm²", "what_changes": "the head", "about": "These values are gathered from the members' own records, and the series may have further members that aren't given here. A pair of members is compared in the methods that have both. The methods disagree on it if two put it in opposite orders, each by more than any stated margin, and it's otherwise too close to tell if one is within that margin. Signs are counted likewise. A percentage is null where the mean size is within the margin. Agreement between methods doesn't show that they're right.", "quantities": [{"quantity": "the energy of the equation, per molecule, in eV", "methods_and_checks": ["Plane-wave PAW DFT in VASP 6.6.1, at 0 K with no vibrations. rev-vdW-DF2 relaxed the structures, and r²SCAN+rVV10, optB88-vdW and BEEF-vdW are single points on those. These calculations missed our marks against measured monolayers, as their changes of work function are off by 69 to 87%, mostly too negative, and their energies are unchecked. A second, harder search of 55 random layers found a packing over 0.1 eV lower for 3 of them, by up to 0.3 eV (16%). It moved their changes of work function, which depend strongly on the packing, by about 0.14 eV (12%) on average, and by up to 1.6 eV."], "members": [{"member": "R–COOH → RCOO* + ½ H₂", "rev-vdW-DF2": -2.13, "r²SCAN+rVV10": -2.11, "optB88-vdW": -2.55, "BEEF-vdW": -1.92}, {"member": "R–C≡CH → RCC* + ½ H₂", "rev-vdW-DF2": -1.88, "r²SCAN+rVV10": -2.11, "optB88-vdW": -2.01, "BEEF-vdW": -1.37}, {"member": "R–NH₂ → RNH₂*", "rev-vdW-DF2": -1.36, "r²SCAN+rVV10": -1.37, "optB88-vdW": -1.61, "BEEF-vdW": -1.06}, {"member": "R–OH → RO* + ½ H₂", "rev-vdW-DF2": -1.56, "r²SCAN+rVV10": -1.53, "optB88-vdW": -1.91, "BEEF-vdW": -1.24}, {"member": "R–PO(OH)₂ → RPO₃* + H₂", "rev-vdW-DF2": -2.75, "r²SCAN+rVV10": -2.79, "optB88-vdW": -3.23, "BEEF-vdW": -2.28}, {"member": "R–PO(OH)₂ → RPO₃H* + ½ H₂", "rev-vdW-DF2": -2.94, "r²SCAN+rVV10": -2.98, "optB88-vdW": -3.39, "BEEF-vdW": -2.62}, {"member": "R–SH → RS* + ½ H₂", "rev-vdW-DF2": -1.75, "r²SCAN+rVV10": -1.83, "optB88-vdW": -2.0, "BEEF-vdW": -1.21}, {"member": "R–SO₃H → RSO₃* + ½ H₂", "rev-vdW-DF2": -2.42, "r²SCAN+rVV10": -2.44, "optB88-vdW": -2.88, "BEEF-vdW": -2.18}], "agreement": {"margin": 0.1, "all methods": {"on_each_member's_sign": {"agree": 8, "disagree": 0}, "on_each_pair's_order": {"agree": 23, "disagree": 0, "too_close_to_tell": 5}}, "r²SCAN+rVV10 against rev-vdW-DF2": {"on_each_member's_sign": {"agree": 8, "disagree": 0}, "on_each_pair's_order": {"agree": 27, "disagree": 0, "too_close_to_tell": 1}, "mean_difference": -0.0463, "mean_absolute_difference_as_percent_of_the_mean_size": 2.8, "mean_absolute_difference_in_changes_between_members_as_percent_of_their_mean_size": 12.6}, "optB88-vdW against rev-vdW-DF2": {"on_each_member's_sign": {"agree": 8, "disagree": 0}, "on_each_pair's_order": {"agree": 25, "disagree": 0, "too_close_to_tell": 3}, "mean_difference": -0.349, "mean_absolute_difference_as_percent_of_the_mean_size": 16.6, "mean_absolute_difference_in_changes_between_members_as_percent_of_their_mean_size": 21.6}, "BEEF-vdW against rev-vdW-DF2": {"on_each_member's_sign": {"agree": 8, "disagree": 0}, "on_each_pair's_order": {"agree": 26, "disagree": 0, "too_close_to_tell": 2}, "mean_difference": 0.364, "mean_absolute_difference_as_percent_of_the_mean_size": 17.3, "mean_absolute_difference_in_changes_between_members_as_percent_of_their_mean_size": 21.6}}}, {"quantity": "the change of work function, in eV", "methods_and_checks": ["Plane-wave PAW DFT in VASP 6.6.1, at 0 K with no vibrations. rev-vdW-DF2 relaxed the structures, and r²SCAN+rVV10, optB88-vdW and BEEF-vdW are single points on those. These calculations missed our marks against measured monolayers, as their changes of work function are off by 69 to 87%, mostly too negative, and their energies are unchecked. A second, harder search of 55 random layers found a packing over 0.1 eV lower for 3 of them, by up to 0.3 eV (16%). It moved their changes of work function, which depend strongly on the packing, by about 0.14 eV (12%) on average, and by up to 1.6 eV."], "members": [{"member": "R–COOH → RCOO* + ½ H₂", "rev-vdW-DF2": -1.82, "r²SCAN+rVV10": -1.97, "optB88-vdW": -1.8, "BEEF-vdW": -1.74}, {"member": "R–C≡CH → RCC* + ½ H₂", "rev-vdW-DF2": -1.39, "r²SCAN+rVV10": -1.5, "optB88-vdW": -1.36, "BEEF-vdW": -1.31}, {"member": "R–NH₂ → RNH₂*", "rev-vdW-DF2": -2.92, "r²SCAN+rVV10": -3.07, "optB88-vdW": -2.92, "BEEF-vdW": -2.91}, {"member": "R–OH → RO* + ½ H₂", "rev-vdW-DF2": -1.92, "r²SCAN+rVV10": -2.02, "optB88-vdW": -1.9, "BEEF-vdW": -1.86}, {"member": "R–PO(OH)₂ → RPO₃* + H₂", "rev-vdW-DF2": -2.04, "r²SCAN+rVV10": -2.19, "optB88-vdW": -2.01, "BEEF-vdW": -1.94}, {"member": "R–PO(OH)₂ → RPO₃H* + ½ H₂", "rev-vdW-DF2": -1.92, "r²SCAN+rVV10": -2.03, "optB88-vdW": -1.9, "BEEF-vdW": -1.86}, {"member": "R–SH → RS* + ½ H₂", "rev-vdW-DF2": -1.3, "r²SCAN+rVV10": -1.42, "optB88-vdW": -1.27, "BEEF-vdW": -1.21}, {"member": "R–SO₃H → RSO₃* + ½ H₂", "rev-vdW-DF2": -1.43, "r²SCAN+rVV10": -1.52, "optB88-vdW": -1.4, "BEEF-vdW": -1.35}], "agreement": {"margin": 0.3, "all methods": {"on_each_member's_sign": {"agree": 8, "disagree": 0}, "on_each_pair's_order": {"agree": 19, "disagree": 0, "too_close_to_tell": 9}}, "r²SCAN+rVV10 against rev-vdW-DF2": {"on_each_member's_sign": {"agree": 8, "disagree": 0}, "on_each_pair's_order": {"agree": 19, "disagree": 0, "too_close_to_tell": 9}, "mean_difference": -0.122, "mean_absolute_difference_as_percent_of_the_mean_size": 6.6, "mean_absolute_difference_in_changes_between_members_as_percent_of_their_mean_size": 5.0}, "optB88-vdW against rev-vdW-DF2": {"on_each_member's_sign": {"agree": 8, "disagree": 0}, "on_each_pair's_order": {"agree": 19, "disagree": 0, "too_close_to_tell": 9}, "mean_difference": 0.0225, "mean_absolute_difference_as_percent_of_the_mean_size": 1.2, "mean_absolute_difference_in_changes_between_members_as_percent_of_their_mean_size": 1.9}, "BEEF-vdW against rev-vdW-DF2": {"on_each_member's_sign": {"agree": 8, "disagree": 0}, "on_each_pair's_order": {"agree": 19, "disagree": 0, "too_close_to_tell": 9}, "mean_difference": 0.07, "mean_absolute_difference_as_percent_of_the_mean_size": 3.8, "mean_absolute_difference_in_changes_between_members_as_percent_of_their_mean_size": 5.2}}}]}